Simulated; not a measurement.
{"formula": "Cm6TeO12", "space_group": "R-3", "property": "magnetic ordering temperature, exchange couplings and magnons", "method": {"name": "r²SCAN linear response, with a classical Monte Carlo", "program": "The DFT code and UppASD 6.0.2", "known_error": "Our tests had too few crystals with such spins to give its error."}, "notes": ["These values belong to the calculated collinear order, which may well not be the real one, and another order would have others.", "The spins are turned slightly, with all the electrons free to relax, and the energy is mapped on E = −Σ J e·e over pairs of unit vectors, so a positive J favours parallel spins.", "The response is on a k-mesh of 45 points, with 392 empty bands and a smearing of 0.05 eV.", "The Curie–Weiss temperature is much rougher than an ordering temperature, and can have the wrong sign where couplings compete.", "With the same couplings, quantum spins S would have mean-field and Curie–Weiss temperatures (S + 1)/S times as large as these classical ones.", "The remaining notes are on the crystal's structure and ground state.", "Nearly all the compounds of Cm from which the hull is built are copies of like elements' compounds, so a missing competing phase is likelier than usual.", "The gap in r²SCAN is typically 20 to 30% too narrow, by our tests.", "With spin–orbit coupling a gap in r²SCAN is usually too narrow, so it needn't be nearer the real one than the gap without.", "r²SCAN can choose the wrong magnetic order, or give one to a crystal that really has none."], "caution": "Some of these results are doubtful; see the notes after them.", "structure": {"cell": {"a": 10.102, "c": 9.637}, "sites": [["Cm", "18f", 0.0456, 0.2554, 0.6456], ["Te", "3a", 0, 0, 0], ["O", "18f", 0.0364, 0.225, 0.4029], ["O", "18f", 0.0404, 0.1801, 0.8909]], "relaxed_in": "r²SCAN", "starting_structure": "a guess, made by putting other elements into another crystal's structure, with its cell estimated from like compounds, by learned potentials and a fit to DFT's volumes"}, "values": {"neel_temperature_K": null}, "ground_state": {"method": "r²SCAN", "program": "dft", "energy_above_hull_meV_per_atom": 0, "magnetic_order": "antiferromagnetic"}, "notes_on_the_results": {"notes": ["Because of the f moments of Cm, none of the figures below is given as a value.", "In this calculation it is an insulator. Its spins are Cm 6.97 μB, with what they induce around them. Spin–orbit coupling is left out, and the functional describes the f moments of Cm badly, so what follows may be far from the truth.", "The chief couplings in meV, each with the first atom's number of such neighbours and how their spins lie: Cm–Cm −5.32 (2 at 3.68 Å, 67% opposed), −5.03 to −3.75 (4 at 3.72 Å, 67% opposed), −5.66 (1 at 3.75 Å, 67% opposed), −2.82 (2 at 4.13 Å, 67% opposed), −0.95 (1 at 4.21 Å, 67% opposed).", "All of one atom's couplings add up to: Cm +11.1 meV. In such a sum each counts as positive where it favours this order. The model fades them out between 7 and 14 Å, and each sum is of the faded ones, though the chief couplings are given whole. Pairs that the crystal's symmetry relates have different couplings in this order, which no Heisenberg model on a rigid lattice would give. The couplings are therefore averaged, and then add up to: Cm +13.4 meV. In the model, parallel spins lie 28 meV per spin above this order, with the structure held.", "Cooled in UppASD, the model ends in a spiral or canted state, 0.38 meV per spin below this order. That gain is 5.4% of the cooled state's energy. In that state the Cm–Cm pairs at 3.68 Å that are opposed in this order have a mean cosine of −0.14, and the Cm–Cm pairs at 3.72 Å that are parallel in this order have a mean cosine of −0.50. That is for the averaged couplings. With those that were calculated, a small turn lowers this order's energy markedly, so a canted state or another order may lie lower.", "In a classical Monte Carlo (UppASD) the cooled state orders at 11 K, against 56 K in mean field. That state isn't the collinear order that was calculated. Couplings from small turns may not hold so far from the calculated order, so they suggest only that turning some spins would lower it. The Curie–Weiss temperature is −161 K for these classical spins.", "In our tests this response put near neighbours' couplings up to about 4 meV too far in favour of the order that it started from. With couplings as weak as these, that can decide whether the order is stable, and raise its temperature and its magnons' energies and speeds.", "The remaining notes are on the crystal's structure and ground state.", "The ground state's band edges weren't searched for again with spin–orbit coupling, so its gap with that may be too wide."]}, "run_times": {"this_property": ["r²SCAN single point (38 atoms, 32 k-points, spin-polarised, light settings): 49 s on 16 vCPUs (Intel Xeon).", "r²SCAN single point with exchange couplings (38 atoms, 45 k-points, spin-polarised): 29 min on 32 vCPUs (AMD EPYC).", "UppASD, classical Heisenberg Monte Carlo temperature scan with the model's ground state (12 spins and 1,494 couplings per cell, supercells of some thousands of spins): 27 s on 16 vCPUs (Intel Xeon).", "Together these used 16 vCPU-hours."]}}